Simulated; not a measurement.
{"property": "nucleation of a metal on a surface: a small cluster, flat against heaped", "metal": "Sb", "atoms": 2, "substrate": "monolayer MoSe₂", "series": ["Sb clusters on monolayer MoSe₂, by the number of atoms", "Clusters of 2 atoms on monolayer MoSe₂, by the metal", "Clusters of 2 Sb atoms, by the substrate"], "slab": "It's one free-standing layer. Its cell has 48 atoms.", "method": "Plane-wave PAW DFT, with a dipole correction, a 2×2 k-mesh and 0.03 eV of Gaussian smearing, from which the energies are extrapolated to none. r²SCAN+rVV10 (cutoff 450 eV) chose the structures. PBEsol (420 eV) and rev-vdW-DF2 (420 eV) relaxed those again wherever they give a value, with no wider search. Each of these has its own lattice constant. HSE06+D3(BJ) (420 eV) gives single points on r²SCAN+rVV10's structures. In the DFT code each final energy had a search for lower electronic states with collinear spins, which doesn't try every magnetic order. There is no spin–orbit, zero-point or thermal term, and no vibrations were calculated. The free atom is in each method's lowest state, which needn't be the real atom's.", "search": "The learned potentials PET-MAD-S v1.6.0 and PET-OMat-S v1.0.0 (with D3) and a third one relaxed 350 random, grown and altered starts, and any that split or came within 4.3 Å of its periodic image was dropped. r²SCAN+rVV10 at 450 eV on a 1×1 k-mesh shifted off Γ began to relax 10 of their low structures, and went on with 6, of which 4 had the full settings. A potential also chose some of the relaxations' steps, but every structure here ends on DFT's own forces (at most 0.06 eV/Å, or 0.08 in the other relaxed methods). In PBEsol the lone adatom is a lower one, at another site or spin than the one that is printed, from a separate search for its diffusion in the same cell. The clusters had no such search, so that is left out of the agreement on the binding's sign.", "definitions": "A cluster is heaped if an atom sits on top of others, or stands over 1.2 Å above one and clearly further from the slab, so an upright one counts. Any other is called flat, and can be tilted, puckered or even three-dimensional. Either may be a saddle. One under which a bond of the slab has parted counts apart, as reacted. Reactions, alloying and defects weren't searched for. But for their difference, the energies are of the lower of flat and heaped, and a positive binding is a gain.", "known_errors": "This method missed our own marks against measurements. In r²SCAN+rVV10, dimers' binding on metals had a median error of 47% (0.09 eV; always guessing the measured median gives 34%), too strong in 6 of 14, with the right sign in 10 of 11 changes over 0.1 eV. Lone atoms' binding, nearly all on metals, had a median error of 26% (0.53 eV; always guessing the measured median gives 15%), too strong in 21 of 26, with the right sign in 48 of 62 changes over 0.1 eV. Whether the flat cluster of six is the lower gave the observed wetting in 50 of 59 pairs, and wrongly said 'wets' in 9 and 'does not wet' in 0, while guessing that metals alone are wetted gets 50. No nitride, silica or passivated face was among these. A search of twice the effort from another seed, on 25 random pairs of this sort, ended over 0.1 eV lower for 8 of 129 structures and as much higher for 1 (by at most 1.2 eV, or 11% of that one's binding against free atoms). It found 6 forms that the first hadn't, and missed 3. With a denser mesh (and a metal one layer thicker) or a wider sheet, the binding per atom of 12 clusters of four against free atoms moved by at most 0.09 eV (2%). Heaped less flat moved by at most 0.11 eV (10% of its mean size), but for one case whose new search missed the lowest heap, by 2.0 eV.", "energies_eV": {"heaped less flat, for the whole cluster (positive if flat is lower)": {"r²SCAN+rVV10": 0.08, "PBEsol": 0.05, "HSE06+D3(BJ)": 0.18}, "binding per atom, against lone adatoms": {"r²SCAN+rVV10": 1.33, "PBEsol": 1.52, "rev-vdW-DF2": 1.52, "HSE06+D3(BJ)": 1.28}, "binding of the last atom, against a lone adatom": {"r²SCAN+rVV10": 2.65, "PBEsol": 3.05, "rev-vdW-DF2": 3.04, "HSE06+D3(BJ)": 2.56}, "binding per atom, against free atoms": {"r²SCAN+rVV10": 1.59, "PBEsol": 1.85, "rev-vdW-DF2": 1.85, "HSE06+D3(BJ)": 1.77}}, "agreement_on_the_sign": {"heaped less flat, for the whole cluster (positive if flat is lower)": "too close to tell, as a value is within 0.05 eV of zero", "binding per atom, against lone adatoms": "all 3 methods agree"}, "changes_of_form": ["In rev-vdW-DF2 the heaped cluster became flat."], "structures_in_r²SCAN+rVV10": {"surface_cell_ang": [[13.22, 0.0], [6.61, 11.44]], "flat": {"shape": "a line", "raised_atoms": 0, "distances_between_neighbours_ang": [2.49], "each_atom's_nearest_in_the_slab_ang": ["Se 3.63", "Se 3.71"], "heights_over_the_clean_slab's_highest_atom_but_H_ang": [3.59, 3.32], "largest_move_of_a_slab_atom_but_H_ang": 0.01, "bader_charge_e": 0.06, "atoms'_Hirshfeld_moments_muB": [0.0, 0.0], "moment_of_the_cell_muB": 0.0, "highest_filled_and_lowest_empty_level_on_the_mesh_from_the_vacuum_eV": [-5.58, -3.89], "binding_within_the_cluster_lifted_off_and_frozen_eV": 2.82, "binding_of_that_frozen_cluster_to_the_slab_eV": 0.36, "distance_to_its_periodic_image_ang": 11.1, "atoms_from_its_middle_ang": ["Sb 1.07 0.63 0.13", "Sb -1.07 -0.63 -0.13"], "nearest_slab_atoms_ang": ["Se 1.57 0.90 -3.45", "Se -0.09 -1.98 -3.45", "Se -1.75 0.90 -3.45"]}, "heaped": {"shape": "a line", "raised_atoms": 1, "distances_between_neighbours_ang": [2.49], "each_atom's_nearest_in_the_slab_ang": ["Se 4.93", "Se 3.63"], "heights_over_the_clean_slab's_highest_atom_but_H_ang": [4.91, 3.27], "largest_move_of_a_slab_atom_but_H_ang": 0.01, "bader_charge_e": 0.03, "atoms'_Hirshfeld_moments_muB": [0.0, 0.0], "moment_of_the_cell_muB": 0.0, "highest_filled_and_lowest_empty_level_on_the_mesh_from_the_vacuum_eV": [-5.7, -3.88], "binding_within_the_cluster_lifted_off_and_frozen_eV": 2.82, "binding_of_that_frozen_cluster_to_the_slab_eV": 0.29, "distance_to_its_periodic_image_ang": 11.7, "atoms_from_its_middle_ang": ["Sb -0.76 0.55 0.82", "Sb 0.76 -0.55 -0.82"], "nearest_slab_atoms_ang": ["Se -0.63 0.21 -4.09", "Se 2.69 0.21 -4.09", "Se 1.03 -2.66 -4.09"]}}, "states_in_HSE06+D3(BJ)": {"flat": {"moment_of_the_cell_muB": 0.0, "highest_filled_and_lowest_empty_level_on_the_mesh_from_the_vacuum_eV": [-5.76, -3.67]}, "heaped": {"moment_of_the_cell_muB": 0.0, "highest_filled_and_lowest_empty_level_on_the_mesh_from_the_vacuum_eV": [-5.88, -3.68]}, "clean slab": {"band_edges_from_the_vacuum_on_a_3x3_mesh_through_Gamma_eV": [-5.72, -3.81]}, "D3's_part_of_heaped_less_flat_which_can_jump_with_coordination_eV": 0.19}, "lone_adatom": {"binding_against_the_free_atom_eV": {"r²SCAN+rVV10": 0.27, "PBEsol": 0.33, "rev-vdW-DF2": 0.33, "HSE06+D3(BJ)": 0.49}, "in_r²SCAN+rVV10": {"each_atom's_nearest_in_the_slab_ang": ["Se 3.69"], "heights_over_the_clean_slab's_highest_atom_but_H_ang": [3.16], "largest_move_of_a_slab_atom_but_H_ang": 0.0, "bader_charge_e": 0.06, "atoms'_Hirshfeld_moments_muB": [2.7], "moment_of_the_cell_muB": 3.0, "highest_filled_and_lowest_empty_level_on_the_mesh_from_the_vacuum_eV": [-5.46, -3.86]}}, "free_atom's_unpaired_electrons": {"r²SCAN+rVV10": 3.0, "PBEsol": 3.0, "rev-vdW-DF2": 3.0, "HSE06+D3(BJ)": 3.0}, "clean_slab_in_r²SCAN+rVV10": {"band_edges_from_the_vacuum_on_a_3x3_mesh_through_Gamma_eV": [-5.58, -4.01]}, "run_times": ["relaxations with a learned potential, and not DFT, 5 runs (49 to 50 atoms): 1 to 11 s each on one shared H100.", "search for a cluster's structures on the learned potential PET-MAD-S v1.6.0, 2 runs (49 to 50 atoms): 39 to 126 s each on 8 vCPUs (Intel Xeon).", "search for a cluster's structures on the learned potential PET-OMat-S v1.0.0, 2 runs (49 to 50 atoms): 58 to 92 s each on 8 vCPUs (AMD EPYC, Intel Xeon).", "r²SCAN+rVV10 points of a first look at a cluster, in the DFT code, 5 runs (49 to 50 atoms): 11 to 23 s each on one H100.", "r²SCAN+rVV10 points of a first look at a cluster (first steps chosen on PET-MAD-S v1.6.0, corrected to them), in the DFT code, 6 runs (49 to 50 atoms): 18 to 26 s each on one H100.", "r²SCAN+rVV10 points of a first look at a cluster (first steps chosen on PET-OMat-S v1.0.0, corrected to them), in the DFT code, 5 runs (49 to 50 atoms): 17 to 23 s each on one H100.", "r²SCAN+rVV10 points that relax a cluster (first steps chosen on PET-OMat-S v1.0.0, corrected to them), in the DFT code (50 atoms): 19 s on one H100.", "r²SCAN+rVV10 points that relax a cluster (first steps chosen on PET-MAD-S v1.6.0, corrected to them), in the DFT code, 3 runs (49 to 50 atoms): 16 to 39 s each on one H100.", "r²SCAN+rVV10 points that relax a cluster, with the search for lower states, in the DFT code, 3 runs (49 to 50 atoms): 23 to 29 s each on one H100.", "r²SCAN+rVV10 points that relax a cluster, with the search for lower states (first steps chosen on PET-MAD-S v1.6.0, corrected to them), in the DFT code, 2 runs (50 atoms): 40 to 44 s each on one H100.", "PBEsol points that relax a cluster, with the search for lower states, in the DFT code, 2 runs (49 to 50 atoms): 16 to 18 s each on one H100.", "rev-vdW-DF2 points that relax a cluster, with the search for lower states, in the DFT code, 2 runs (49 to 50 atoms): 18 to 23 s each on one H100.", "HSE06+D3(BJ) single point of a cluster on its slab, with the search for lower states, in the DFT code, 3 runs (49 to 50 atoms): 43 to 55 s each on one H100.", "r²SCAN+rVV10 single points of a cluster lifted off its slab, with the search for lower states, in the DFT code, 2 runs (2 atoms): 9 to 16 s each on one H100.", "PBEsol points that relax a cluster, with the search for lower states (first steps chosen on PET-MAD-S v1.6.0, corrected to them), in the DFT code (50 atoms): 25 s on one H100.", "rev-vdW-DF2 points that relax a cluster, with the search for lower states (first steps chosen on PET-MAD-S v1.6.0, corrected to them), in the DFT code (50 atoms): 37 s on one H100.", "r²SCAN+rVV10 scan of a sheet's lattice constant in the DFT code (3 atoms): 17 s on 8 vCPUs (AMD EPYC).", "r²SCAN+rVV10 relaxation of a clean slab (48 atoms): 261 s on 16 vCPUs (AMD EPYC).", "test of whether clusters break a slab's bonds, on the learned potential PET-MAD-S v1.6.0 (52 atoms): 78 s on 4 vCPUs (AMD EPYC).", "test of whether clusters break a slab's bonds, on the learned potential PET-OMat-S v1.0.0 (52 atoms): 69 s on 4 vCPUs (AMD EPYC).", "drawing of a cluster's random starts, 14 runs (49 to 54 atoms): 2 to 4 s each on 4 vCPUs (AMD EPYC, Intel Xeon).", "relaxation of a cluster on the slab, with no result as it stopped with an error: 8 s on one H100.", "r²SCAN+rVV10 points that relax a cluster, with the search for lower states (first steps chosen on PET-MAD-S v1.6.0, corrected to them), in the DFT code (49 atoms): 744 s on 16 vCPUs (AMD EPYC 9755).", "PBEsol scan of a sheet's lattice constant in the DFT code (3 atoms): 14 s on 8 vCPUs (AMD EPYC).", "PBEsol relaxation of a clean slab, 2 runs (48 atoms): 10 to 59 s each on 16 vCPUs (AMD EPYC).", "rev-vdW-DF2 scan of a sheet's lattice constant in the DFT code (3 atoms): 22 s on 8 vCPUs (AMD EPYC).", "rev-vdW-DF2 relaxation of a clean slab, 2 runs (48 atoms): 15 to 73 s each on 16 vCPUs (AMD EPYC).", "r²SCAN+rVV10 single point of a clean slab, with the search for lower states, in the DFT code (48 atoms): 196 s on 16 vCPUs (AMD EPYC).", "r²SCAN+rVV10 states of a free atom in the DFT code (1 atoms): 40 s on 8 vCPUs (AMD EPYC).", "r²SCAN+rVV10 single point of a clean slab, for its band edges, in the DFT code (48 atoms): 8 s on one H100.", "PBEsol single point of a clean slab, with the search for lower states, in the DFT code (48 atoms): 48 s on 16 vCPUs (AMD EPYC).", "PBEsol states of a free atom in the DFT code (1 atoms): 12 s on 8 vCPUs (AMD EPYC).", "rev-vdW-DF2 single point of a clean slab, with the search for lower states, in the DFT code (48 atoms): 58 s on 16 vCPUs (AMD EPYC).", "rev-vdW-DF2 states of a free atom in the DFT code (1 atoms): 35 s on 8 vCPUs (Intel Xeon).", "HSE06+D3(BJ) single point of a clean slab, with the search for lower states, in the DFT code (48 atoms): 37 s on one H200.", "HSE06+D3(BJ) states of a free atom in the DFT code (1 atoms): 36 s on 8 vCPUs (Intel Xeon).", "HSE06+D3(BJ) single point of a clean slab, for its band edges, in the DFT code (48 atoms): 8 s on one H200."]}